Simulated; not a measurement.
{"reaction": "MoO2(acac)2 + (CH3)3CNH2 → MoO2((CH3)3CNH)(acac) + Hacac", "what": "Protolysis in the gas: the (CH3)3CNH of (CH3)3CNH2 takes the place of acac on Mo, and that leaves with its H.", "abbreviations": {"Hacac": "acetylacetone (enol), C5H8O2", "acac": "acetylacetonate, C5H7O2"}, "about": "One reaction of two uncharged molecules in the gas. The first is a precursor for atomic layer or chemical vapour deposition, a fragment of one or the product of its earlier exchanges, and the other a co-reactant, etchant, by-product or radical that it may meet. Such reactions run where doses overlap, and are only analogues of those on a surface. The reaction was listed by rule, so the same pair may react faster in another way, and its molecules may never have been made. Each is taken as a monomer, though some, such as BH3 and many of Al's, dimerise. Formulas show which atoms are joined, and no multiple bonds.", "method": {"program": "PySCF 2.15.1, in Gaussian basis sets with density fitting. Elements beyond Kr have scalar-relativistic core potentials, and lighter ones no relativity.", "search": "The learned potential OrbMol-v2 searched each molecule's shapes, conformers and spins. It sought the path from random guesses with the bonds half made, and by drawing the free molecules together, and followed each saddle down on both sides. Isomers of one complex are taken to interconvert freely.", "structures": "The lowest few forms of each molecule and the lowest path's saddles were relaxed in ωB97X-D3(BJ), in def2-TZVP with def2-SVP on C and H. So were that path's intermediates, and the reactants' complex and the deepest one where the potential binds them by over 34 kJ/mol, in one whole spin. That functional also gave the harmonic vibrations (by finite differences), the dipoles, the Mayer bond orders and the Hirshfeld charges, whose free atoms are spherical, spin-restricted Hartree–Fock ones.", "energies": "Single points on those structures in def2-TZVPD, with no counterpoise correction. ωB97M-V is the main method, and each molecule has the spin that is lowest in it. Open shells are unrestricted, and so is a singlet saddle, pair's complex or molecule with a partly filled d shell, where ωB97X-D3(BJ) finds that lower. Those states were tested for stability only in that functional, from which the others start. The d⁰ molecules of Cr, Ru and Os were tested too, unless a doubt says otherwise, but are taken as open shells only where all four functionals prefer that by 8 kJ/mol or more, since exact exchange favours it. Other singlet molecules are restricted and untested. r²SCAN has no exact exchange, and usually puts barriers too low. Spin–orbit coupling is left out, but for the levels of free O, OH and halogen atoms, which are from separate first-order PBE0 runs in our DFT code.", "thermal_terms": "Ideal gases at 1 bar, of rigid rotors with unscaled harmonic vibrations, each in one conformer. The entropy of modes under about 100 cm⁻¹ is damped by Grimme's formula. All the methods share these terms.", "rates": "Transition-state theory from the free reactants over each saddle, with Eckart's tunnelling. That is in series with their meeting, as hard spheres 5 Å across, and with the products' parting, by detailed balance with such a meeting (or for a single product, with its falling apart at kT/h). They're forward rates, in the limit of high pressure, with any complex in a steady state. An error of 10 kJ/mol changes one eightfold at 300 °C. The shared entropies' error can be tenfold too, and isn't in the spread."}, "known_errors": ["Against measurements on small molecules, ωB97M-V missed three of our five marks. Its reaction enthalpies are off by 7 kJ/mol on average (8%) in 27 cases with no transition metal, which passed, and by 20 (24%) in 14 with one, which missed. Its 16 rates of abstraction are off threefold on average, which passed. Its 12 other rates are off twentyfold, and their changes between like cases by 106%, which missed. The worst are its only two of transition metals: Ti(NMe2)4 with NH3 is ten million times too slow, for no known reason, and Fe(CO)4 with H2, which changes spin, 20,000 times too fast. Its 20 activation energies are off by 7 kJ/mol (42%), which missed. In that order CCSD(T), which lacks that Ti case, is off by 6%, 16%, elevenfold, eightfold and 21%. Four more cases have no calculated rate. Nearly all the rates are of silanes and germanes, and none is of Mo, W, Ru, Rh or Ir, nor of an exchange between centres, a silylation, an addition to an oxo or a transfer of O.", "In 47 random cases with a rate, most of them small, a separate search from other random starts gave one over ten times higher in 1 (2%), by 300,000 times, and over ten times lower in 2.", "DFT refines only the potential's lowest saddle for a stage, unless that fails. "], "molecules": {"MoO2(acac)2": {"spin": "singlet", "reacting_bonds": ["Mo–O 2.00 Å, order 0.58; summed over that group's 2 donor atoms, 0.95"], "charges_e": ["Mo +0.93"], "dipole_D": 7.13, "symmetry_number": 2}, "(CH3)3CNH2": {"spin": "singlet", "reacting_bonds": ["H–N 1.02 Å, order 0.99"], "dipole_D": 1.29, "symmetry_number": 1}, "MoO2((CH3)3CNH)(acac)": {"spin": "singlet", "reacting_bonds": ["Mo–N 1.93 Å, order 1.04"], "charges_e": ["Mo +0.92"], "dipole_D": 5.43, "symmetry_number": 1}, "Hacac": {"spin": "singlet", "reacting_bonds": ["H–O 1.01 Å, order 0.86"], "dipole_D": 3.23, "symmetry_number": 1}}, "reaction_enthalpy_at_298_K_kJ_mol": {"ωB97M-V": 60.3, "PW6B95-D3(BJ)": 56.3, "PBE0-D3(BJ)": 48.3, "r²SCAN-D4": 60.9, "range": "12.6 kJ/mol, 22% of their mean size", "signs": "agree"}, "of_which_zero_point_kJ_mol": -0.7, "reaction_entropy_at_298_K_J_mol_K": 20.2, "ωB97M-V_reaction_free_energy_at_1_bar_kJ_mol": {"100 °C": 53.0, "200 °C": 51.4, "300 °C": 50.0, "400 °C": 48.6}, "paths": [{"whole_spin": "singlet", "tries": 208, "path": "The lowest found. A lower one may exist.", "stages": [{"imaginary_mode_cm-1": "76i", "enthalpy_over_the_free_reactants_at_298_K_kJ_mol": {"ωB97M-V": 12.3, "PW6B95-D3(BJ)": 16.0, "PBE0-D3(BJ)": 8.3, "r²SCAN-D4": 12.6, "range": "7.7 kJ/mol, 63% of their mean size", "signs": "agree"}, "of_which_zero_point_kJ_mol": 0.6, "entropy_at_298_K_J_mol_K": -200.0, "parting": ["Mo–O 2.30 Å, order 0.29", "H–N 1.61 Å, order 0.18"], "forming": ["Mo–N 2.04 Å, order 0.82", "H–O 1.05 Å, order 0.78"], "charge_on_the_first_reactants_atoms_e": -0.02, "structure_Å": "Mo 0.00 0.00 0.00; C 0.96 -3.52 2.61; H 0.11 -4.10 2.23; H 1.83 -4.19 2.74; H 0.67 -3.10 3.59; C 1.23 -2.39 1.65; O 0.31 -1.54 1.53; C 2.47 -2.33 0.96; H 3.21 -3.10 1.15; C 2.80 -1.28 0.11; C 4.16 -1.19 -0.51; H 4.06 -1.17 -1.61; H 4.81 -2.02 -0.21; H 4.63 -0.23 -0.22; O 2.01 -0.31 -0.20; C 0.47 -1.90 -3.47; H 1.55 -2.05 -3.32; H 0.15 -2.38 -4.41; H 0.30 -0.81 -3.53; C -0.28 -2.40 -2.26; O 0.07 -2.00 -1.14; C -1.35 -3.34 -2.43; H -1.49 -3.80 -3.41; C -2.18 -3.76 -1.40; C -3.12 -4.92 -1.59; H -2.91 -5.67 -0.82; H -3.01 -5.38 -2.58; H -4.15 -4.58 -1.45; O -2.26 -3.24 -0.21; O 0.10 1.28 1.07; O -0.30 0.71 -1.50; C -4.28 -0.67 0.76; H -5.24 -0.21 0.48; H -4.32 -1.75 0.55; H -4.14 -0.53 1.85; C -3.12 -0.01 -0.01; C -3.34 -0.19 -1.52; H -2.50 0.23 -2.09; H -4.26 0.34 -1.83; H -3.45 -1.25 -1.78; C -3.06 1.49 0.34; H -4.03 1.97 0.14; H -2.30 2.00 -0.25; H -2.81 1.62 1.40; N -1.87 -0.71 0.39; H -1.92 -2.25 -0.08; H -1.89 -0.87 1.39"}], "lowest_complexes_found": [{"what": "the reactants' complex", "enthalpy_over_the_free_reactants_at_298_K_kJ_mol": {"ωB97M-V": -31.1, "PW6B95-D3(BJ)": -29.8, "PBE0-D3(BJ)": -32.7, "r²SCAN-D4": -25.4, "range": "7.3 kJ/mol, 25% of their mean size", "signs": "agree"}, "entropy_at_298_K_J_mol_K": -186.3, "parting": ["Mo–O 1.94 Å, order 0.77", "H–N 1.03 Å, order 0.92"], "forming": ["Mo–N 2.36 Å, order 0.38", "H–O 1.86 Å, order 0.08"], "charge_on_the_first_reactants_atoms_e": -0.11}]}], "rates": {"°C": [100, 200, 300, 400], "log10_rate_constant_cm3_per_molecule_and_s": {"ωB97M-V": [-18.7, -18.2, -17.9, -17.6], "PW6B95-D3(BJ)": [-19.2, -18.6, -18.2, -17.9], "PBE0-D3(BJ)": [-18.1, -17.8, -17.5, -17.3], "r²SCAN-D4": [-18.7, -18.2, -17.9, -17.6], "range": [1.1, 0.8, 0.7, 0.6]}, "ωB97M-V_log10_chance_per_collision": [-9.1, -8.7, -8.4, -8.2], "ωB97M-V_limited_at_300_°C_by": "a saddle", "ωB97M-V_tunnelling_factor_at_the_highest_saddle": [1.0, 1.0, 1.0, 1.0]}, "run_times": ["search over shapes, conformers and spins, with the learned potential OrbMol-v2, 2 runs (31 to 32 atoms): 188 to 189 s each on 16 vCPUs (AMD EPYC).", "ωB97X-D3(BJ) relaxations and vibrations, and single points in four functionals, in PySCF (31 atoms): 3,719 s on 32 vCPUs (AMD EPYC).", "search over shapes, conformers and spins, with the learned potential OrbMol-v2, 2 runs (15 to 16 atoms): 31 to 67 s each on 4 vCPUs (AMD EPYC).", "ωB97X-D3(BJ) relaxations and vibrations, and single points in four functionals, in PySCF (16 atoms): 340 s on 4 vCPUs (AMD EPYC).", "ωB97X-D3(BJ) relaxations and vibrations, and single points in four functionals, in PySCF (32 atoms): 5,865 s on 16 vCPUs (AMD EPYC).", "ωB97X-D3(BJ) relaxations and vibrations, and single points in four functionals, in PySCF (15 atoms): 399 s on 8 vCPUs (AMD EPYC).", "search for a reaction's path, with the learned potential OrbMol-v2 (47 atoms): 5,088 s on 16 vCPUs (AMD EPYC).", "ωB97X-D3(BJ) saddle search and vibrations, and single points in four functionals, in PySCF (47 atoms): 27,601 s on 32 vCPUs (AMD EPYC).", "ωB97X-D3(BJ) relaxation of a complex, its vibrations, and single points in four functionals, in PySCF (47 atoms): 27,864 s on 32 vCPUs (Intel Xeon).", "search for a reaction's path, with the learned potential OrbMol-v2 (47 atoms): 3,371 s on 32 vCPUs (AMD EPYC)."]}